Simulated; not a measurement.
{"material": "Pnma NiSi(001) on Fd-3m C(100)", "family": "metals on semiconductors and insulators", "design": {"substrate": "C", "film": "NiSi", "fit": 1}, "method": "One abrupt interface between two stoichiometric slabs in vacuum, at 0 K, with the film strained to the substrate. Indices are on the axes of each space group's standard setting. Each crystal was relaxed beforehand in r²SCAN+rVV10 in VASP. The learned potential PET-MAD ranked its faces and endings, and with D3 chose the arrangement, and but for magnetic metals and some other magnets set the film's thinning and inner displacements and each slab's far face, which DFT holds as they are. r²SCAN+rVV10 in our DFT code (PAW, 480 eV, dipole correction) relaxed up to 6 Å on each side of the interface, and the same atoms of each slab alone, for up to three pairs of endings. The values are those of the pair with the highest work of separation less the cost of its two cuts, which is the potential's less what the bare slabs gain in DFT. Band edges are those of the unstrained bulk crystals in HSE06, plus any spin–orbit shift from r²SCAN in VASP, lined up by the atoms' potentials in each slab's middle, and followed to the interface along any field there.", "check_against_measurements": {"summary": "The barriers were compared with published measurements on 249 pairs, whatever face was measured and with a pair's two barriers related by its measured gap, and were 0.45 eV off for electrons and 0.53 for holes (root mean square), with the largest misses on wide gaps. Their differences between two substrates under one metal beat predicting none, though for electrons only narrowly without the gaps of over 5 eV, but those between two metals on one substrate didn't: they were 0.44 eV off against 0.38, though 70% of those measured at 0.2 eV or more had the right sign. The works were compared with those of 62 pairs, mostly from liquid drops on ceramics or glass and then raised by 28% (the median by which the solid metals' calculated surface energies exceed their liquids' measured surface tensions), and were 0.76 J/m² too high on average, most of all on nitrides, SiC and diamond, and their differences were worse than predicting none (1.04 against 0.54 J/m²). The dipole is unchecked. Where two metals' barriers were calculated to differ by 0.65 eV or more, the measured difference was typically a third of that, so a ranking of metals is the calculation's, and may not hold in real contacts. The 25 electron barriers that were calculated at 0.6 eV or less, with 1.5 eV or more for holes, were 0.5 eV too low on average. About a fifth of the library was added after this comparison: most of its magnets, ordered alloys and semimetals, every crystal of over 24 atoms, and those with Pr, Nd or a noble gas. Eleven electron barriers with those metals, seven of them Cr's, were then 0.77 eV off, or 0.43 without Cr on BN, which was 2.2 eV too low. Three more were stopped unfinished.", "properties": {"electron barrier": {"bar": "missed, with an error in a change of substrate of 0.63 eV, against a bar of 0.40 and 1.31 for predicting no change", "least_change_taken_as_resolved": "0.65 eV"}, "hole barrier": {"bar": "missed, with an error in a change of substrate of 0.80 eV, against a bar of 0.40 and 1.71 for predicting no change", "least_change_taken_as_resolved": "0.8 eV"}}, "failed": {"a barrier's change between two metals on one substrate": "an error of 0.44 eV, against a bar of 0.40 and 0.38 for predicting no change", "work of separation": "an error in a change of 1.04 J/m², against a bar of 0.45 and 0.54 for predicting no change"}}, "known_limit": "Against measurements of liquid metals on crystals with a gap, this method's works of separation did worse than predicting no change. They are those of ideal, clean faces, and can be many times the measured ones, above all on diamond, SiC and nitrides. Our DFT code often warns that a k-mesh, which is shifted off Γ, lacks the crystal's symmetry. For 107 bulk crystals with that warning, the HSE06 gaps were within 0.1 eV of VASP's. Its effect on the slabs is untested.", "warnings": ["Nothing tests how far the two crystals would react in time, or whether this interface could be grown. Other faces, endings or oxygen contents can give very different values."], "caution": "Some of these results are doubtful; see the notes after them.", "substrate": {"formula": "C", "space_group": "Fd-3m", "lattice_lengths_A": [3.559, 3.559, 3.559], "face": "(100)", "cells_in_the_ending": 1, "outer_planes_before_relaxing": "C, C at 0.9 Å, C at 1.8 Å, C at 2.7 Å", "hse06_gap_eV": 5.3, "r2scan_rvv10_gap_without_spin_orbit_coupling_eV": 4.34, "spin_orbit_coupling_included": false, "bare_ionisation_energy_eV": 6.67, "bare_electron_affinity_eV": 1.37}, "film": {"formula": "NiSi", "space_group": "Pnma", "lattice_lengths_A": [5.109, 3.329, 5.567], "face": "(001)", "cells_in_the_ending": 1, "outer_planes_before_relaxing": "Si, Ni at 0.6 Å, Ni at 1.3 Å, Si at 1.9 Å", "on_the_relaxed_bare_face": "each element's outermost atom lies at a depth of 0.0 Å for Si and 0.7 Å for Ni", "note": "The lattice lengths are the unstrained crystal's, and the bare levels the strained film's.", "bare_work_function_eV": 4.53}, "fit": "3 cells of NiSi(001) on 8 of C(100), with [100] along [011], in 50.7 Å² and 204 atoms; the film is strained by +0.8% and −1.5% in the plane and +0.4% along its normal", "values": {"electron_barrier_eV": 4.46, "hole_barrier_eV": 0.84, "work_of_separation_J_per_m2": 3.31, "shortest_distance_across_A": 1.9, "interface_dipole_eV": -1.3}, "standard_errors": {}, "definitions": {"electron_barrier_eV": "The substrate's conduction edge less the Fermi level.", "hole_barrier_eV": "The Fermi level less the substrate's valence edge.", "work_of_separation_J_per_m2": "The energy to part the interface into two relaxed slabs, with the film still strained.", "shortest_distance_across_A": "The shortest distance between an atom of the substrate and one of the film.", "interface_dipole_eV": "How far joining raises the film's levels against the substrate's, from where a common vacuum level puts them."}, "search": ["the learned potential PET-MAD, with D3's dispersion, relaxed 32 placings, and has a work of separation of 2.95 J/m² for this one", "C ends, before relaxing and in one cell of its face, in C, C at 0.9 Å, C at 1.8 Å, C at 2.7 Å", "NiSi ends, before relaxing and in one cell of its face, in Si, Ni at 0.6 Å, Ni at 1.3 Å, Si at 1.9 Å", "the far face of C, away from the interface, is capped with hydrogen, which the count of atoms includes"], "other_endings": [], "bonding": "shortest distance across 1.90 Å (Si–C, the film's atom first); contacts within 1.17 times their covalent radii and 0.7 Å of both atoms' shortest: Si–C 5.9 per nm² at 1.90 Å, Ni–C 7.9 per nm² at 2.00–2.14 Å", "structure": {"cell_A": [[5.033, 0.0, 0.0], [0.0, 10.066, 0.0], [0.0, 0.0, 43.2]], "symbols": "C C C C C C C C C C C C C C C C H H C C C C C C C C C C C C C C C C H H C C C C C C C C C C C C C C C C H H C C C C C C C C C C C C C C C C H H C C C C C C C C C C C C C C C C H H C C C C C C C C C C C C C C C C H H C C C C C C C C C C C C C C C C H H C C C C C C C C C C C C C C C C H H Si Ni Ni Si Si Ni Ni Si Si Ni Ni Si Si Ni Ni Si Si Ni Ni Si Si Ni Ni Si Si Ni Ni Si Si Ni Ni Si Si Ni Ni Si Si Ni Ni Si Si Ni Ni Si Si Ni Ni Si Si Ni Ni Si Si Ni Ni Si Si Ni Ni Si", "substrate_atoms": 144, "positions_from_the_learned_potential_A": [[0.15, 1.26, 8.44], [5.03, 0.0, 9.27], [1.26, 0.0, 10.17], [1.26, 1.26, 11.06], [5.03, 1.26, 11.94], [0.0, 0.0, 12.83], [1.26, 0.0, 13.72], [1.26, 1.26, 14.61], [0.0, 1.26, 15.5], [0.0, 0.0, 16.39], [1.26, 0.0, 17.28], [1.27, 1.26, 18.18], [5.02, 1.26, 19.01], [0.01, 10.06, 19.86], [1.18, 0.01, 20.84], [0.83, 1.29, 21.63], [4.79, 1.26, 7.42], [1.15, 1.26, 8.19], [0.15, 3.78, 8.44], [5.03, 2.52, 9.27], [1.26, 2.52, 10.17], [1.26, 3.77, 11.06], [5.03, 3.77, 11.94], [0.0, 2.52, 12.83], [1.26, 2.52, 13.72], [1.26, 3.77, 14.61], [0.0, 3.77, 15.5], [0.0, 2.52, 16.39], [1.26, 2.52, 17.28], [1.26, 3.78, 18.17], [5.01, 3.77, 19.0], [5.01, 2.52, 19.85], [1.14, 2.54, 20.81], [0.75, 3.78, 21.65], [4.79, 3.78, 7.42], [1.15, 3.77, 8.19], [0.15, 6.29, 8.44], [5.03, 5.03, 9.27], [1.26, 5.03, 10.17], [1.26, 6.29, 11.06], [5.03, 6.29, 11.94], [0.0, 5.03, 12.83], [1.26, 5.03, 13.72], [1.26, 6.29, 14.61], [0.0, 6.29, 15.5], [0.0, 5.03, 16.39], [1.26, 5.03, 17.28], [1.27, 6.29, 18.17], [0.0, 6.29, 19.0], [5.01, 5.04, 19.85], [1.15, 5.03, 20.82], [0.85, 6.28, 21.63], [4.79, 6.29, 7.42], [1.15, 6.29, 8.19], [0.15, 8.81, 8.44], [5.03, 7.55, 9.27], [1.26, 7.55, 10.17], [1.26, 8.81, 11.06], [5.03, 8.81, 11.94], [0.0, 7.55, 12.83], [1.26, 7.55, 13.72], [1.26, 8.81, 14.61], [0.0, 8.81, 15.5], [0.0, 7.55, 16.39], [1.26, 7.55, 17.28], [1.28, 8.81, 18.17], [0.02, 8.81, 19.0], [0.03, 7.55, 19.84], [1.2, 7.55, 20.82], [0.86, 8.81, 21.66], [4.79, 8.81, 7.42], [1.15, 8.8, 8.19], [2.66, 1.26, 8.44], [2.51, 0.0, 9.27], [3.77, 0.0, 10.17], [3.78, 1.26, 11.06], [2.52, 1.26, 11.94], [2.52, 0.0, 12.83], [3.77, 0.0, 13.72], [3.77, 1.26, 14.61], [2.52, 1.26, 15.5], [2.52, 0.0, 16.39], [3.77, 0.0, 17.28], [3.77, 1.26, 18.17], [2.52, 1.26, 19.12], [2.53, 10.06, 20.04], [3.87, 10.05, 20.88], [4.22, 1.23, 21.7], [2.27, 1.26, 7.42], [3.67, 1.26, 8.19], [2.66, 3.78, 8.44], [2.51, 2.52, 9.27], [3.77, 2.52, 10.17], [3.78, 3.77, 11.06], [2.52, 3.77, 11.94], [2.52, 2.52, 12.83], [3.77, 2.52, 13.72], [3.77, 3.77, 14.61], [2.52, 3.77, 15.5], [2.52, 2.52, 16.39], [3.77, 2.52, 17.28], [3.76, 3.78, 18.15], [2.53, 3.78, 19.1], [2.51, 2.53, 20.04], [3.85, 2.51, 20.88], [4.21, 3.78, 21.7], [2.27, 3.78, 7.42], [3.67, 3.77, 8.19], [2.66, 6.29, 8.44], [2.51, 5.03, 9.27], [3.77, 5.03, 10.17], [3.78, 6.29, 11.06], [2.52, 6.29, 11.94], [2.52, 5.03, 12.83], [3.77, 5.03, 13.72], [3.77, 6.29, 14.61], [2.52, 6.29, 15.5], [2.52, 5.03, 16.39], [3.77, 5.03, 17.28], [3.77, 6.29, 18.17], [2.53, 6.29, 19.1], [2.52, 5.04, 20.04], [3.85, 5.04, 20.89], [4.24, 6.33, 21.67], [2.27, 6.29, 7.42], [3.67, 6.29, 8.19], [2.66, 8.81, 8.44], [2.51, 7.55, 9.27], [3.77, 7.55, 10.17], [3.78, 8.81, 11.06], [2.52, 8.81, 11.94], [2.52, 7.55, 12.83], [3.77, 7.55, 13.72], [3.77, 8.81, 14.61], [2.52, 8.81, 15.5], [2.52, 7.55, 16.39], [3.77, 7.55, 17.28], [3.77, 8.81, 18.17], [2.53, 8.81, 19.1], [2.54, 7.55, 20.02], [3.9, 7.55, 20.83], [4.25, 8.77, 21.65], [2.27, 8.81, 7.42], [3.67, 8.8, 8.19], [4.61, 8.89, 35.78], [1.04, 7.22, 35.37], [3.6, 7.22, 34.72], [2.07, 8.89, 34.25], [0.25, 7.22, 33.21], [3.72, 8.89, 32.67], [1.23, 8.89, 32.01], [2.79, 7.22, 31.42], [4.59, 8.89, 30.49], [1.13, 7.21, 29.9], [3.65, 7.21, 29.23], [2.08, 8.89, 28.64], [0.26, 7.16, 27.69], [3.74, 8.88, 27.15], [1.2, 8.89, 26.57], [2.83, 7.2, 25.89], [4.45, 8.94, 24.95], [1.0, 7.35, 24.68], [3.63, 7.3, 23.45], [1.85, 8.86, 23.26], [4.61, 2.18, 35.78], [1.04, 0.51, 35.37], [3.6, 0.51, 34.72], [2.07, 2.18, 34.25], [0.25, 0.5, 33.21], [3.72, 2.18, 32.67], [1.23, 2.18, 32.01], [2.79, 0.51, 31.42], [4.59, 2.18, 30.49], [1.13, 0.5, 29.9], [3.65, 0.5, 29.23], [2.08, 2.18, 28.64], [0.25, 0.54, 27.69], [3.73, 2.28, 27.07], [1.21, 2.22, 26.46], [2.83, 0.54, 25.95], [4.65, 2.23, 24.82], [1.07, 0.36, 24.66], [3.59, 0.65, 23.6], [1.75, 1.8, 23.18], [4.61, 5.54, 35.78], [1.04, 3.86, 35.37], [3.6, 3.86, 34.72], [2.07, 5.54, 34.25], [0.25, 3.86, 33.21], [3.72, 5.54, 32.67], [1.23, 5.54, 32.01], [2.79, 3.86, 31.42], [4.59, 5.54, 30.49], [1.13, 3.86, 29.9], [3.65, 3.86, 29.23], [2.08, 5.54, 28.64], [0.28, 3.87, 27.72], [3.72, 5.45, 27.02], [1.19, 5.49, 26.41], [2.69, 3.85, 25.66], [4.58, 5.5, 24.71], [1.07, 3.85, 23.77], [3.55, 3.76, 23.58], [1.82, 5.93, 23.22]], "relaxed_positions_A": [[0.15, 1.26, 8.44], [5.03, 0.0, 9.27], [1.26, 0.0, 10.17], [1.26, 1.26, 11.06], [5.03, 1.26, 11.94], [0.0, 0.0, 12.83], [1.26, 0.0, 13.72], [1.26, 1.26, 14.61], [0.0, 1.26, 15.5], [0.0, 0.0, 16.39], [1.26, 0.0, 17.28], [1.27, 1.26, 18.17], [5.03, 1.26, 19.01], [0.02, 10.06, 19.86], [1.19, 0.01, 20.84], [0.85, 1.28, 21.64], [4.79, 1.26, 7.42], [1.15, 1.26, 8.19], [0.15, 3.78, 8.44], [5.03, 2.52, 9.27], [1.26, 2.52, 10.17], [1.26, 3.77, 11.06], [5.03, 3.77, 11.94], [0.0, 2.52, 12.83], [1.26, 2.52, 13.72], [1.26, 3.77, 14.61], [0.0, 3.77, 15.5], [0.0, 2.52, 16.39], [1.26, 2.52, 17.28], [1.26, 3.77, 18.17], [5.01, 3.78, 19.01], [5.01, 2.51, 19.86], [1.15, 2.52, 20.82], [0.75, 3.77, 21.64], [4.79, 3.78, 7.42], [1.15, 3.77, 8.19], [0.15, 6.29, 8.44], [5.03, 5.03, 9.27], [1.26, 5.03, 10.17], [1.26, 6.29, 11.06], [5.03, 6.29, 11.94], [0.0, 5.03, 12.83], [1.26, 5.03, 13.72], [1.26, 6.29, 14.61], [0.0, 6.29, 15.5], [0.0, 5.03, 16.39], [1.26, 5.03, 17.28], [1.27, 6.29, 18.17], [-0.0, 6.29, 19.01], [5.01, 5.04, 19.86], [1.15, 5.02, 20.83], [0.86, 6.27, 21.64], [4.79, 6.29, 7.42], [1.15, 6.29, 8.19], [0.15, 8.81, 8.44], [5.03, 7.55, 9.27], [1.26, 7.55, 10.17], [1.26, 8.81, 11.06], [5.03, 8.81, 11.94], [0.0, 7.55, 12.83], [1.26, 7.55, 13.72], [1.26, 8.81, 14.61], [0.0, 8.81, 15.5], [0.0, 7.55, 16.39], [1.26, 7.55, 17.28], [1.27, 8.81, 18.17], [0.01, 8.81, 19.01], [0.02, 7.55, 19.86], [1.19, 7.54, 20.84], [0.87, 8.81, 21.67], [4.79, 8.81, 7.42], [1.15, 8.8, 8.19], [2.66, 1.26, 8.44], [2.51, 0.0, 9.27], [3.77, 0.0, 10.17], [3.78, 1.26, 11.06], [2.52, 1.26, 11.94], [2.52, 0.0, 12.83], [3.77, 0.0, 13.72], [3.77, 1.26, 14.61], [2.52, 1.26, 15.5], [2.52, 0.0, 16.39], [3.77, 0.0, 17.28], [3.76, 1.26, 18.17], [2.52, 1.26, 19.11], [2.54, 10.06, 20.04], [3.89, 10.06, 20.86], [4.22, 1.23, 21.7], [2.27, 1.26, 7.42], [3.67, 1.26, 8.19], [2.66, 3.78, 8.44], [2.51, 2.52, 9.27], [3.77, 2.52, 10.17], [3.78, 3.77, 11.06], [2.52, 3.77, 11.94], [2.52, 2.52, 12.83], [3.77, 2.52, 13.72], [3.77, 3.77, 14.61], [2.52, 3.77, 15.5], [2.52, 2.52, 16.39], [3.77, 2.52, 17.28], [3.76, 3.77, 18.16], [2.52, 3.77, 19.12], [2.51, 2.52, 20.05], [3.85, 2.51, 20.89], [4.22, 3.78, 21.68], [2.27, 3.78, 7.42], [3.67, 3.77, 8.19], [2.66, 6.29, 8.44], [2.51, 5.03, 9.27], [3.77, 5.03, 10.17], [3.78, 6.29, 11.06], [2.52, 6.29, 11.94], [2.52, 5.03, 12.83], [3.77, 5.03, 13.72], [3.77, 6.29, 14.61], [2.52, 6.29, 15.5], [2.52, 5.03, 16.39], [3.77, 5.03, 17.28], [3.77, 6.29, 18.17], [2.52, 6.29, 19.11], [2.51, 5.03, 20.04], [3.85, 5.04, 20.89], [4.22, 6.32, 21.7], [2.27, 6.29, 7.42], [3.67, 6.29, 8.19], [2.66, 8.81, 8.44], [2.51, 7.55, 9.27], [3.77, 7.55, 10.17], [3.78, 8.81, 11.06], [2.52, 8.81, 11.94], [2.52, 7.55, 12.83], [3.77, 7.55, 13.72], [3.77, 8.81, 14.61], [2.52, 8.81, 15.5], [2.52, 7.55, 16.39], [3.77, 7.55, 17.28], [3.77, 8.81, 18.17], [2.53, 8.81, 19.11], [2.53, 7.55, 20.04], [3.89, 7.55, 20.85], [4.25, 8.8, 21.68], [2.27, 8.81, 7.42], [3.67, 8.8, 8.19], [4.63, 8.82, 35.84], [1.06, 7.14, 35.44], [3.62, 7.14, 34.79], [2.09, 8.82, 34.32], [0.27, 7.14, 33.28], [3.75, 8.82, 32.73], [1.25, 8.82, 32.08], [2.82, 7.14, 31.49], [4.62, 8.81, 30.56], [1.16, 7.14, 29.97], [3.67, 7.14, 29.29], [2.1, 8.82, 28.7], [0.29, 7.09, 27.75], [3.77, 8.81, 27.2], [1.23, 8.81, 26.63], [2.85, 7.12, 25.96], [4.56, 8.81, 25.02], [1.08, 7.23, 24.7], [3.67, 7.24, 23.55], [1.84, 8.81, 23.29], [4.63, 2.1, 35.84], [1.06, 0.43, 35.44], [3.62, 0.43, 34.79], [2.09, 2.11, 34.32], [0.27, 0.43, 33.28], [3.75, 2.11, 32.73], [1.25, 2.11, 32.08], [2.82, 0.43, 31.49], [4.62, 2.1, 30.56], [1.16, 0.43, 29.97], [3.67, 0.43, 29.29], [2.1, 2.1, 28.7], [0.29, 0.47, 27.74], [3.74, 2.19, 27.09], [1.22, 2.15, 26.5], [2.85, 0.45, 25.96], [4.66, 2.13, 24.78], [1.09, 0.33, 24.71], [3.67, 0.34, 23.56], [1.89, 1.69, 23.18], [4.63, 5.46, 35.84], [1.06, 3.78, 35.44], [3.62, 3.78, 34.79], [2.09, 5.46, 34.32], [0.27, 3.78, 33.28], [3.75, 5.46, 32.73], [1.25, 5.46, 32.08], [2.82, 3.78, 31.49], [4.62, 5.46, 30.56], [1.16, 3.78, 29.97], [3.67, 3.78, 29.29], [2.1, 5.46, 28.7], [0.31, 3.78, 27.77], [3.74, 5.38, 27.08], [1.22, 5.41, 26.5], [2.74, 3.78, 25.68], [4.66, 5.43, 24.78], [1.08, 3.78, 23.71], [3.57, 3.78, 23.58], [1.89, 5.86, 23.19]], "largest_force_eV_per_A": 0.177}, "notes_on_the_results": {"warnings": ["Alone, the slab of C has states deep in its gap, as a face that isn't fully reconstructed does. Its bare levels, the dipole and the work may therefore be far from a real surface's, and so may the line-up where the crystals hardly bond."]}, "run_times": ["structure search with the learned potential PET-MAD and D3 (204 atoms): 784 s on 16 vCPUs (AMD EPYC).", "r²SCAN+rVV10 potentials and edges of a bulk crystal in our DFT code (2 atoms): 7 s on 16 vCPUs (AMD EPYC).", "HSE06 band edges of a bulk crystal in our DFT code (2 atoms): 4 s on 16 vCPUs (AMD EPYC).", "r²SCAN+rVV10 relaxation of a slab in our DFT code, 3 runs (60 to 204 atoms): 63 to 1,232 s each on 16 vCPUs (AMD EPYC, Intel Xeon).", "r²SCAN+rVV10 single point of a slab in our DFT code, 3 runs (60 to 204 atoms): 53 to 385 s each on 16 vCPUs (AMD EPYC)."]}